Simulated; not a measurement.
{"formula": "FrCmTe2", "space_group": "R-3m", "property": "effective masses", "method": {"name": "r²SCAN+rVV10 without spin–orbit coupling or phonons, as the bare bands' conductivity masses, averaged over each edge's carriers at 300 K", "program": "The DFT code and BoltzTraP2 26.3.1", "known_error": "We have no test on magnets or on f bands, whose masses depend strongly on the functional."}, "notes": ["A carrier's mass is the harmonic mean over directions.", "The distance to the next band is the least at one k-point, among the states within 0.1 eV of the edge.", "The masses are averaged over magnetic domains.", "The moments are held in their order, which a real crystal may have lost at 300 K. Another order, even of nearly the same energy, can halve or double a heavy mass.", "In reality an actinide's 5f bands are much changed by spin–orbit coupling and by correlation, which are left out, so the figures for any edge that is made of them are only a rough guide.", "The remaining notes are on the crystal's structure and ground state.", "Nearly all the compounds of Cm and Fr from which the hull is built are copies of like elements' compounds, so a missing competing phase is likelier than usual.", "The gap in r²SCAN+rVV10 is typically 20 to 30% too narrow, by our tests.", "With spin–orbit coupling a gap in r²SCAN+rVV10 is usually too narrow, so it needn't be nearer the real one than the gap without.", "r²SCAN+rVV10 can choose the wrong magnetic order, or give one to a crystal that really has none."], "values": {"electron_mass_mₑ": 0.53, "electron_masses_by_direction_mₑ": {"in the ab plane": 0.47, "along c": 0.7}, "electron_density_of_states_mass_mₑ": 0.87, "effective_density_of_conduction_states_at_300_K_per_cm3": 2e+19, "distance_to_the_next_conduction_band_of_its_spin_eV": 0.23, "hole_mass_mₑ": 0.69, "hole_masses_by_direction_mₑ": {"in the ab plane": 0.48, "along c": 4.7}, "hole_density_of_states_mass_mₑ": 1.1, "effective_density_of_valence_states_at_300_K_per_cm3": 2.9e+19, "distance_to_the_next_valence_band_of_its_spin_eV": 0.0}, "structure": {"cell": {"a": 4.585, "c": 27.121}, "sites": [["Fr", "3a", 0, 0, 0], ["Cm", "3b", 0, 0, 0.5], ["Te", "6c", 0, 0, 0.23]], "relaxed_in": "r²SCAN+rVV10", "starting_structure": "a guess, made by putting other elements into another crystal's structure, with its cell estimated from like compounds, by learned potentials and a fit to DFT's volumes"}, "ground_state": {"method": "r²SCAN+rVV10", "program": "dft", "energy_above_hull_meV_per_atom": 0, "magnetic_order": "antiferromagnetic"}, "notes_on_the_results": {"notes": ["The magnetic cell is twice as large as the crystal's primitive cell. That folds the bands, so the next band can be the same one, brought from another wavevector."]}, "run_times": {"this_property": ["r²SCAN+rVV10 single point with band energies, 6 runs (8 atoms, 128 k-points, spin-polarised): from 57 s (bands at 53 k-points) to 3.9 min (bands at 320 k-points) on 16 vCPUs (Intel Xeon), summing to 12 min.", "BoltzTraP2, band interpolation and Boltzmann transport (8 atoms, 10 bands, 626 irreducible k-points): 44 s on 4 vCPUs (AMD EPYC).", "Together these used 3.3 vCPU-hours."]}}